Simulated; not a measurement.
{"reaction": "TiCpCl3 + N2H4 → Ti(NH2NH)Cl3 + CpH", "what": "Protolysis in the gas: the NH2NH of N2H4 takes the place of Cp on Ti, and that leaves with its H.", "abbreviations": {"CpH": "cyclopentadiene, C5H6", "Cp": "cyclopentadienyl, C5H5"}, "about": "One reaction of two uncharged molecules in the gas. The first is a precursor for atomic layer or chemical vapour deposition, a fragment of one or the product of its earlier exchanges, and the other a co-reactant, etchant, by-product or radical that it may meet. Such reactions run where doses overlap, and are only analogues of those on a surface. The reaction was listed by rule, so the same pair may react faster in another way, and its molecules may never have been made. Each is taken as a monomer, though some, such as BH3 and many of Al's, dimerise. Formulas show which atoms are joined, and no multiple bonds.", "method": {"program": "PySCF 2.15.1, in Gaussian basis sets with density fitting. Elements beyond Kr have scalar-relativistic core potentials, and lighter ones no relativity.", "search": "The learned potential OrbMol-v2 searched each molecule's shapes, conformers and spins. It sought the path from random guesses with the bonds half made, and by drawing the free molecules together, and followed each saddle down on both sides. Isomers of one complex are taken to interconvert freely.", "structures": "The lowest few forms of each molecule and the lowest path's saddles were relaxed in ωB97X-D3(BJ), in def2-TZVP with def2-SVP on C and H. So were that path's intermediates, and the reactants' complex and the deepest one where the potential binds them by over 34 kJ/mol, in one whole spin. That functional also gave the harmonic vibrations (by finite differences), the dipoles, the Mayer bond orders and the Hirshfeld charges, whose free atoms are spherical, spin-restricted Hartree–Fock ones.", "energies": "Single points on those structures in def2-TZVPD, with no counterpoise correction. ωB97M-V is the main method, and each molecule has the spin that is lowest in it. Open shells are unrestricted, and so is a singlet saddle, pair's complex or molecule with a partly filled d shell, where ωB97X-D3(BJ) finds that lower. Those states were tested for stability only in that functional, from which the others start. The d⁰ molecules of Cr, Ru and Os were tested too, unless a doubt says otherwise, but are taken as open shells only where all four functionals prefer that by 8 kJ/mol or more, since exact exchange favours it. Other singlet molecules are restricted and untested. r²SCAN has no exact exchange, and usually puts barriers too low. Spin–orbit coupling is left out, but for the levels of free O, OH and halogen atoms, which are from separate first-order PBE0 runs in our DFT code.", "CCSD(T)": "On restricted Hartree–Fock orbitals with a frozen core, in def2-TZVPP, plus MP2's change on going to def2-QZVPP. It isn't extrapolated to a complete basis. Transition metals' outer s and p shells, and the d shells of Ga to Br and In to I, are correlated in these valence bases with no counterpoise correction, which overbinds their saddles and complexes (by up to 26 kJ/mol, or 39%, in a few tests in MP2).", "thermal_terms": "Ideal gases at 1 bar, of rigid rotors with unscaled harmonic vibrations, each in one conformer. The entropy of modes under about 100 cm⁻¹ is damped by Grimme's formula. All the methods share these terms.", "rates": "Transition-state theory from the free reactants over each saddle, with Eckart's tunnelling. That is in series with their meeting, as hard spheres 5 Å across, and with the products' parting, by detailed balance with such a meeting (or for a single product, with its falling apart at kT/h). They're forward rates, in the limit of high pressure, with any complex in a steady state. An error of 10 kJ/mol changes one eightfold at 300 °C. The shared entropies' error can be tenfold too, and isn't in the spread."}, "known_errors": ["Against measurements on small molecules, ωB97M-V missed three of our five marks. Its reaction enthalpies are off by 7 kJ/mol on average (8%) in 27 cases with no transition metal, which passed, and by 20 (24%) in 14 with one, which missed. Its 16 rates of abstraction are off threefold on average, which passed. Its 12 other rates are off twentyfold, and their changes between like cases by 106%, which missed. The worst are its only two of transition metals: Ti(NMe2)4 with NH3 is ten million times too slow, for no known reason, and Fe(CO)4 with H2, which changes spin, 20,000 times too fast. Its 20 activation energies are off by 7 kJ/mol (42%), which missed. In that order CCSD(T), which lacks that Ti case, is off by 6%, 16%, elevenfold, eightfold and 21%. Four more cases have no calculated rate. Nearly all the rates are of silanes and germanes, and none is of Mo, W, Ru, Rh or Ir, nor of an exchange between centres, a silylation, an addition to an oxo or a transfer of O.", "In 47 random cases with a rate, most of them small, a separate search from other random starts gave one over ten times higher in 1 (2%), by 300,000 times, and over ten times lower in 2.", "DFT refines only the potential's lowest saddle for a stage, unless that fails. "], "molecules": {"TiCpCl3": {"spin": "singlet", "reacting_bonds": ["Ti–C 2.32 Å, order 0.43; summed over that group's 5 donor atoms, 2.13"], "dipole_D": 4.82, "symmetry_number": 1}, "N2H4": {"spin": "singlet", "reacting_bonds": ["H–N 1.02 Å, order 0.99"], "dipole_D": 2.04, "symmetry_number": 2}, "Ti(NH2NH)Cl3": {"spin": "singlet", "reacting_bonds": ["Ti–N 1.83 Å, order 1.04; summed over that group's 2 donor atoms, 1.48"], "dipole_D": 5.88, "symmetry_number": 1}, "CpH": {"spin": "singlet", "reacting_bonds": ["H–C 1.11 Å, order 0.92"], "dipole_D": 0.49, "symmetry_number": 2}}, "reaction_enthalpy_at_298_K_kJ_mol": {"ωB97M-V": 30.5, "PW6B95-D3(BJ)": 39.3, "PBE0-D3(BJ)": 32.0, "r²SCAN-D4": 21.9, "CCSD(T)": 36.4, "range": "17.4 kJ/mol, 54% of their mean size", "signs": "agree"}, "of_which_zero_point_kJ_mol": -6.8, "reaction_entropy_at_298_K_J_mol_K": 7.2, "ωB97M-V_reaction_free_energy_at_1_bar_kJ_mol": {"100 °C": 27.6, "200 °C": 26.7, "300 °C": 25.7, "400 °C": 24.6}, "paths": [{"whole_spin": "singlet", "tries": 136, "path": "The lowest found. A lower one may exist.", "stages": [{"imaginary_mode_cm-1": "1306i", "enthalpy_over_the_free_reactants_at_298_K_kJ_mol": {"ωB97M-V": 95.2, "PW6B95-D3(BJ)": 92.8, "PBE0-D3(BJ)": 77.0, "r²SCAN-D4": 64.2, "range": "31.0 kJ/mol, 38% of their mean size", "signs": "agree"}, "of_which_zero_point_kJ_mol": -10.6, "entropy_at_298_K_J_mol_K": -190.7, "parting": ["Ti–C 2.61 Å, order 0.33; summed over that group's 5 donor atoms, 0.49", "H–N 1.38 Å, order 0.33"], "forming": ["Ti–N 1.99 Å, order 0.79; summed over that group's 2 donor atoms, 1.26", "H–C 1.35 Å, order 0.53"], "charge_on_the_first_reactants_atoms_e": -0.27, "structure_Å": "Ti 0.00 0.00 0.00; C -2.17 1.85 1.45; H -2.96 1.92 0.71; C -0.77 2.18 1.21; H -0.39 2.69 0.32; C -0.08 2.01 2.41; H 0.99 2.19 2.55; C -0.96 1.39 3.35; H -0.76 1.30 4.42; C -2.29 1.41 2.75; H -3.21 1.07 3.24; Cl 0.61 -2.01 -0.77; Cl 2.01 0.92 0.04; Cl -1.26 0.76 -1.67; N -0.41 -0.75 1.79; H 0.05 -1.58 2.14; H -0.64 0.21 2.75; N -1.56 -1.05 1.02; H -1.68 -2.02 0.78; H -2.38 -0.59 1.40"}], "lowest_complexes_found": [{"what": "the reactants' complex", "enthalpy_over_the_free_reactants_at_298_K_kJ_mol": {"ωB97M-V": -51.9, "PW6B95-D3(BJ)": -50.9, "PBE0-D3(BJ)": -50.5, "r²SCAN-D4": -49.8, "range": "2.1 kJ/mol, 4% of their mean size", "signs": "agree"}, "entropy_at_298_K_J_mol_K": -190.5, "parting": ["Ti–C 2.31 Å, order 0.47; summed over that group's 5 donor atoms, 2.25", "H–N 1.01 Å, order 0.94"], "forming": ["Ti–N 2.27 Å, order 0.49", "H–C 2.83 Å, order 0.00"], "charge_on_the_first_reactants_atoms_e": -0.21}]}], "rates": {"°C": [100, 200, 300, 400], "log10_rate_constant_cm3_per_molecule_and_s": {"ωB97M-V": [-29.2, -26.4, -24.5, -23.1], "PW6B95-D3(BJ)": [-28.8, -26.1, -24.3, -22.9], "PBE0-D3(BJ)": [-26.6, -24.4, -22.8, -21.7], "r²SCAN-D4": [-24.8, -23.0, -21.7, -20.7], "range": [4.4, 3.4, 2.8, 2.4]}, "ωB97M-V_log10_chance_per_collision": [-19.8, -17.1, -15.2, -13.9], "ωB97M-V_limited_at_300_°C_by": "a saddle", "ωB97M-V_tunnelling_factor_at_the_highest_saddle": [3.6, 2.1, 1.6, 1.4]}, "run_times": ["search over shapes, conformers and spins, with the learned potential OrbMol-v2, 4 runs (6 to 14 atoms): 16 to 53 s each on 4 vCPUs (AMD EPYC).", "ωB97X-D3(BJ) relaxations and vibrations, and single points in four functionals, in PySCF, 2 runs (9 to 14 atoms): 491 to 940 s each on 8 vCPUs (AMD EPYC).", "ωB97X-D3(BJ) relaxations and vibrations, and single points in four functionals, in PySCF, 2 runs (6 to 11 atoms): 35 to 154 s each on 4 vCPUs (AMD EPYC).", "search for a reaction's path, with the learned potential OrbMol-v2, 2 runs (20 atoms): 491 to 877 s each on 16 vCPUs (AMD EPYC, Intel Xeon).", "ωB97X-D3(BJ) saddle search and vibrations, and single points in four functionals, in PySCF (20 atoms): 1,737 s on 16 vCPUs (AMD EPYC).", "ωB97X-D3(BJ) relaxation of a complex, its vibrations, and single points in four functionals, in PySCF (20 atoms): 2,070 s on 16 vCPUs (AMD EPYC).", "CCSD(T) in a triple-zeta basis, and MP2 in that and a quadruple-zeta one, in PySCF (14 atoms): 2,905 s on 32 vCPUs (AMD EPYC).", "CCSD(T) in a triple-zeta basis, and MP2 in that and a quadruple-zeta one, in PySCF (6 atoms): 22 s on 4 vCPUs (AMD EPYC).", "CCSD(T) in a triple-zeta basis, and MP2 in that and a quadruple-zeta one, in PySCF (9 atoms): 1,186 s on 16 vCPUs (AMD EPYC).", "CCSD(T) in a triple-zeta basis, and MP2 in that and a quadruple-zeta one, in PySCF (11 atoms): 295 s on 8 vCPUs (AMD EPYC)."]}